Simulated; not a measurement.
{"material": "Pm-3m FeNi₃(100) on Fm-3m MnS(100)", "family": "metals on semiconductors and insulators", "design": {"substrate": "MnS", "film": "FeNi3", "fit": 1}, "method": "One abrupt interface between two stoichiometric slabs in vacuum, at 0 K, with the film strained to the substrate. Indices are on the axes of each space group's standard setting. Each crystal was relaxed beforehand in r²SCAN+rVV10 in VASP. The learned potential PET-MAD ranked its faces and endings, and with D3 chose the arrangement, and but for magnetic metals and some other magnets set the film's thinning and inner displacements and each slab's far face, which DFT holds as they are. r²SCAN+rVV10 in our DFT code (PAW, 480 eV, dipole correction) relaxed up to 6 Å on each side of the interface, and the same atoms of each slab alone, for up to three pairs of endings. The values are those of the pair with the highest work of separation less the cost of its two cuts, which is the potential's less what the bare slabs gain in DFT. Band edges are those of the unstrained bulk crystals in HSE06, plus any spin–orbit shift from r²SCAN in VASP, lined up by the atoms' potentials in each slab's middle, and followed to the interface along any field there.", "check_against_measurements": {"summary": "The barriers were compared with published measurements on 249 pairs, whatever face was measured and with a pair's two barriers related by its measured gap, and were 0.45 eV off for electrons and 0.53 for holes (root mean square), with the largest misses on wide gaps. Their differences between two substrates under one metal beat predicting none, though for electrons only narrowly without the gaps of over 5 eV, but those between two metals on one substrate didn't: they were 0.44 eV off against 0.38, though 70% of those measured at 0.2 eV or more had the right sign. The works were compared with those of 62 pairs, mostly from liquid drops on ceramics or glass and then raised by 28% (the median by which the solid metals' calculated surface energies exceed their liquids' measured surface tensions), and were 0.76 J/m² too high on average, most of all on nitrides, SiC and diamond, and their differences were worse than predicting none (1.04 against 0.54 J/m²). The dipole is unchecked. Where two metals' barriers were calculated to differ by 0.65 eV or more, the measured difference was typically a third of that, so a ranking of metals is the calculation's, and may not hold in real contacts. The 25 electron barriers that were calculated at 0.6 eV or less, with 1.5 eV or more for holes, were 0.5 eV too low on average. About a fifth of the library was added after this comparison: most of its magnets, ordered alloys and semimetals, every crystal of over 24 atoms, and those with Pr, Nd or a noble gas. Eleven electron barriers with those metals, seven of them Cr's, were then 0.77 eV off, or 0.43 without Cr on BN, which was 2.2 eV too low. Three more were stopped unfinished.", "properties": {"electron barrier": {"bar": "missed, with an error in a change of substrate of 0.63 eV, against a bar of 0.40 and 1.31 for predicting no change", "least_change_taken_as_resolved": "0.65 eV"}, "hole barrier": {"bar": "missed, with an error in a change of substrate of 0.80 eV, against a bar of 0.40 and 1.71 for predicting no change", "least_change_taken_as_resolved": "0.8 eV"}}, "failed": {"a barrier's change between two metals on one substrate": "an error of 0.44 eV, against a bar of 0.40 and 0.38 for predicting no change", "work of separation": "an error in a change of 1.04 J/m², against a bar of 0.45 and 0.54 for predicting no change"}}, "known_limit": "Against measurements of liquid metals on crystals with a gap, this method's works of separation did worse than predicting no change. They are those of ideal, clean faces, and can be many times the measured ones, above all on diamond, SiC and nitrides. Our DFT code often warns that a k-mesh, which is shifted off Γ, lacks the crystal's symmetry. For 107 bulk crystals with that warning, the HSE06 gaps were within 0.1 eV of VASP's. Its effect on the slabs is untested.", "warnings": ["HSE06 can miss a magnet's gap by over 1 eV. It makes those of iron(III)'s and chromium(III)'s oxides too wide, and those of manganese(II)'s compounds too narrow.", "Only one relative direction of the two magnets' spins was tried.", "Nothing tests how far the two crystals would react in time, or whether this interface could be grown. Other faces, endings or oxygen contents can give very different values."], "substrate": {"formula": "MnS", "space_group": "Fm-3m", "lattice_lengths_A": [5.145, 5.145, 5.145], "face": "(100)", "cells_in_the_ending": 1, "outer_planes_before_relaxing": "Mn₂S₂, Mn₂S₂ at 2.6 Å", "on_the_relaxed_bare_face": "each element's outermost atom lies at a depth of 0.0 Å for S and 0.2 Å for Mn", "space_group_note": "The group is that without the spins. The cell was relaxed in a magnetic order of lower symmetry.", "hse06_gap_eV": 2.82, "r2scan_rvv10_gap_without_spin_orbit_coupling_eV": 1.64, "spin_orbit_coupling_included": false, "bare_ionisation_energy_eV": 5.32, "bare_electron_affinity_eV": 2.5}, "film": {"formula": "FeNi3", "space_group": "Pm-3m", "lattice_lengths_A": [3.505, 3.505, 3.505], "face": "(100)", "cells_in_the_ending": 1, "outer_planes_before_relaxing": "Ni₂, FeNi at 1.8 Å", "on_the_relaxed_bare_face": "each element's outermost atom lies at a depth of 0.0 Å for Ni and 1.6 Å for Fe", "note": "The lattice lengths are the unstrained crystal's, and the bare levels the strained film's.", "bare_work_function_eV": 4.69}, "fit": "2 cells of FeNi₃(100) on 1 of MnS(100), with [010] along [011], in 26.5 Å² and 60 atoms; the film is strained by +4.0% and +3.6% in the plane and −4.2% along its normal", "values": {"electron_barrier_eV": 1.05, "hole_barrier_eV": 1.77, "work_of_separation_J_per_m2": 2.09, "shortest_distance_across_A": 2.46, "interface_dipole_eV": 1.14}, "standard_errors": {"work_of_separation_J_per_m2": 0.12, "electron_barrier_eV": 0.17, "hole_barrier_eV": 0.17, "interface_dipole_eV": 0.16, "shortest_distance_across_A": 0.05}, "definitions": {"electron_barrier_eV": "The substrate's conduction edge less the Fermi level.", "hole_barrier_eV": "The Fermi level less the substrate's valence edge.", "work_of_separation_J_per_m2": "The energy to part the interface into two relaxed slabs, with the film still strained.", "shortest_distance_across_A": "The shortest distance between an atom of the substrate and one of the film.", "interface_dipole_eV": "How far joining raises the film's levels against the substrate's, from where a common vacuum level puts them.", "standard_errors": "Rough allowances for tied endings, a field in a slab, charge in r²SCAN's bands or a semimetal's gap on the k-mesh. They aren't statistical, and leave out the method's own error."}, "search": ["the learned potential PET-MAD, with D3's dispersion, relaxed 32 placings of 2 pairs of endings, and has a work of separation of 1.98 J/m² for this one", "MnS ends, before relaxing and in one cell of its face, in Mn₂S₂, Mn₂S₂ at 2.6 Å", "FeNi₃ ends, before relaxing and in one cell of its face, in Ni₂, FeNi at 1.8 Å", "the potential has no spin, and was given Mg in place of Mn and Cr in place of Fe", "in the search, ferromagnetic FeNi₃ kept its bulk's structure throughout"], "other_endings": ["in the same DFT with FeNi₃ ending in FeNi, Ni₂ at 1.8 Å, which ranks 0.30 J/m² behind: electron barrier 1.38 eV, hole barrier 1.44 eV, dipole +0.82 eV and work of separation 1.85 J/m², with a bare work function of 4.70 eV for FeNi₃ and Fe–S nearest across (its joined cell's furthest atom, of Mn, moved 0.16 Å)", "another pair of endings ties with the first, in this ranking or in the potential's alone, so its values could have come first"], "bonding": "shortest distance across 2.46 Å (Ni–S, the film's atom first); contacts within 1.17 times their covalent radii and 0.7 Å of both atoms' shortest: Ni–S 30.2 per nm² at 2.46–2.50 Å, Ni–Mn 30.2 per nm² at 2.61–2.66 Å", "magnetism": ["bulk MnS is antiferromagnetic, with 4.3 µB on Mn, which came lowest from 3 collinear starts in VASP's r²SCAN before it was relaxed, by 76 meV for each magnetic atom; longer and non-collinear orders weren't tried, and the real crystal's may differ", "in our DFT code's spheres, which differ from VASP's, its magnetic atoms nearest the interface have 4.0 µB on Mn, against 4.3 µB on Mn at the bare face; inside the slab they have 4.3 µB on Mn", "MnS's cells are counted as magnetic ones, and its slab's moments needn't cancel", "with spins started as in the bulk, the joined cell has 41.7 µB, and its parts 42.4"], "moments_of_the_structures_atoms_bohr_magnetons": [4.29, 0.03, -4.29, -0.03, 4.3, -0.01, -4.3, 0.01, 4.29, 0.0, -4.29, -0.0, 4.28, -0.0, -4.28, -0.0, 4.29, -0.0, -4.29, -0.0, 4.26, -0.01, -4.27, 0.01, 3.96, -0.0, -4.04, 0.03, 3.32, 0.79, 0.82, 0.81, 3.21, 0.79, 0.85, 0.85, 3.2, 0.79, 0.84, 0.83, 3.2, 0.81, 0.65, 0.52, 3.31, 0.8, 0.82, 0.81, 3.21, 0.78, 0.85, 0.85, 3.2, 0.79, 0.83, 0.83, 3.2, 0.79, 0.32, 0.53], "structure": {"cell_A": [[3.646, 0.0, 0.0], [0.0, 7.261, 0.0], [0.0, 0.0, 43.2]], "symbols": "Mn S Mn S Mn S Mn S Mn S Mn S Mn S Mn S Mn S Mn S Mn S Mn S Mn S Mn S Fe Ni Ni Ni Fe Ni Ni Ni Fe Ni Ni Ni Fe Ni Ni Ni Fe Ni Ni Ni Fe Ni Ni Ni Fe Ni Ni Ni Fe Ni Ni Ni", "substrate_atoms": 28, "positions_from_the_learned_potential_A": [[3.64, 3.57, 7.18], [1.82, 5.38, 6.99], [3.64, 7.2, 7.17], [1.82, 1.75, 6.99], [1.82, 5.38, 9.61], [3.65, 7.2, 9.69], [1.82, 1.75, 9.61], [3.65, 3.57, 9.69], [0.0, 7.2, 12.26], [1.82, 1.75, 12.26], [0.0, 3.57, 12.26], [1.82, 5.38, 12.26], [1.82, 1.77, 14.84], [0.0, 3.58, 14.84], [1.82, 5.4, 14.84], [0.0, 7.21, 14.84], [0.0, 3.6, 17.41], [1.82, 5.41, 17.41], [-0.0, 7.23, 17.41], [1.82, 1.78, 17.41], [1.83, 5.41, 19.96], [0.0, 7.23, 20.05], [1.82, 1.78, 19.96], [0.0, 3.6, 20.05], [0.0, 7.23, 22.52], [1.83, 1.79, 22.73], [0.0, 3.6, 22.52], [1.83, 5.41, 22.74], [1.83, 1.79, 36.21], [0.01, 7.24, 36.21], [1.83, 7.24, 34.53], [0.01, 1.79, 34.53], [1.83, 1.79, 32.85], [0.01, 7.24, 32.85], [1.83, 7.24, 31.18], [0.01, 1.79, 31.18], [1.83, 1.79, 29.5], [0.01, 7.24, 29.5], [1.83, 7.24, 27.82], [0.01, 1.79, 27.82], [1.83, 1.79, 26.14], [0.01, 7.24, 26.14], [1.83, 7.24, 24.46], [0.01, 1.79, 24.46], [1.83, 5.42, 36.21], [0.01, 3.61, 36.21], [1.83, 3.61, 34.53], [0.01, 5.42, 34.53], [1.83, 5.42, 32.85], [0.01, 3.61, 32.85], [1.83, 3.61, 31.18], [0.01, 5.42, 31.18], [1.83, 5.42, 29.5], [0.01, 3.61, 29.5], [1.83, 3.61, 27.82], [0.01, 5.42, 27.82], [1.83, 5.42, 26.14], [0.01, 3.61, 26.14], [1.83, 3.61, 24.46], [0.01, 5.42, 24.46]], "relaxed_positions_A": [[3.64, 3.57, 7.18], [1.82, 5.38, 6.99], [3.64, 7.2, 7.17], [1.82, 1.75, 6.99], [1.82, 5.38, 9.61], [3.65, 7.2, 9.69], [1.82, 1.75, 9.61], [3.65, 3.57, 9.69], [0.0, 7.2, 12.26], [1.82, 1.75, 12.26], [0.0, 3.57, 12.26], [1.82, 5.38, 12.26], [1.82, 1.77, 14.84], [0.0, 3.58, 14.84], [1.82, 5.4, 14.84], [0.0, 7.21, 14.84], [0.0, 3.6, 17.41], [1.82, 5.41, 17.41], [0.0, 7.23, 17.41], [1.82, 1.78, 17.41], [1.83, 5.39, 20.07], [0.0, 7.21, 20.02], [1.83, 1.75, 20.06], [0.0, 3.58, 20.01], [0.01, 7.25, 22.5], [1.83, 1.8, 22.7], [0.01, 3.63, 22.47], [1.83, 5.42, 22.7], [1.83, 1.8, 36.15], [0.01, 7.24, 36.15], [1.83, 7.24, 34.47], [0.01, 1.8, 34.47], [1.83, 1.8, 32.79], [0.01, 7.24, 32.79], [1.83, 7.24, 31.11], [0.01, 1.8, 31.11], [1.83, 1.8, 29.43], [0.01, 7.24, 29.43], [1.83, 7.24, 27.77], [0.01, 1.8, 27.77], [1.83, 1.8, 26.07], [0.01, 7.25, 26.1], [1.83, 7.25, 24.4], [0.01, 1.79, 24.4], [1.83, 5.43, 36.15], [0.01, 3.61, 36.15], [1.83, 3.61, 34.47], [0.01, 5.43, 34.47], [1.83, 5.43, 32.79], [0.01, 3.61, 32.79], [1.83, 3.61, 31.11], [0.01, 5.43, 31.11], [1.83, 5.43, 29.43], [0.01, 3.61, 29.43], [1.83, 3.61, 27.76], [0.01, 5.43, 27.77], [1.83, 5.43, 26.07], [0.01, 3.61, 26.08], [1.83, 3.62, 24.38], [0.01, 5.45, 24.4]], "largest_force_eV_per_A": 0.063}, "run_times": ["structure search with the learned potential PET-MAD and D3 (60 atoms): 108 s on 16 vCPUs (Intel Xeon).", "r²SCAN+rVV10 potentials and edges of a bulk crystal in our DFT code (4 atoms): 8 s on 16 vCPUs (AMD EPYC).", "HSE06 band edges of a bulk crystal in our DFT code (4 atoms): 10 s on 16 vCPUs (Intel Xeon).", "r²SCAN+rVV10 relaxation of a slab in our DFT code, 5 runs (28 to 60 atoms): 45 to 386 s each on 16 vCPUs (AMD EPYC).", "r²SCAN+rVV10 single point of a slab in our DFT code, 5 runs (28 to 60 atoms): 71 to 576 s each on 16 vCPUs (AMD EPYC, Intel Xeon)."]}